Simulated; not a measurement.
{"material": "P4₂/mnm MgF₂(100) on P4/nmm PrOCl(001)", "family": "junctions of semiconductors and insulators", "design": {"substrate": "PrOCl", "film": "MgF2", "fit": 1}, "method": "One abrupt interface between two stoichiometric slabs in vacuum, at 0 K, with the film strained to the substrate. Indices are on the axes of each space group's standard setting. Each crystal was relaxed beforehand in r²SCAN+rVV10 in VASP. The learned potential PET-MAD ranked its faces and endings, and with D3 chose the arrangement, and but for magnetic metals and some other magnets set the film's thinning and inner displacements and each slab's far face, which DFT holds as they are. r²SCAN+rVV10 in our DFT code (PAW, 480 eV, dipole correction) relaxed up to 6 Å on each side of the interface, and the same atoms of each slab alone, for up to three pairs of endings. The values are those of the pair with the highest work of separation less the cost of its two cuts, which is the potential's less what the bare slabs gain in DFT. Band edges are those of the unstrained bulk crystals in HSE06, plus any spin–orbit shift from r²SCAN in VASP, lined up by the atoms' potentials in each slab's middle, and followed to the interface along any field there.", "check_against_measurements": {"summary": "The valence offsets were compared with published measurements on 103 pairs, whatever face was measured, and the conduction offsets on 40, many of them derived from measured gaps. They were 0.91 and 0.93 eV off (root mean square). Half of the valence offsets were within 0.38 eV, but 19 missed by over 1 eV, and the worst by 3.9 eV. Sorted afterwards, those with a face that is said to be made neutral by a partly filled plane, or with a warning of a field, did no better than predicting no change, and those with a gap of over 6 eV were about 1.2 eV off. The work and the dipole are unchecked. About a fifth of the library was added after this comparison: most of its magnets, ordered alloys and semimetals, every crystal of over 24 atoms, and those with Pr, Nd or a noble gas.", "properties": {"valence offset": {"bar": "missed, with a mean error in a change of 0.92 eV, against a bar of 0.35 and 1.76 for predicting no change", "least_change_taken_as_resolved": "0.95 eV"}, "conduction offset": {"bar": "missed, with a mean error in a change of 0.70 eV, against a bar of 0.35 and 1.42 for predicting no change", "least_change_taken_as_resolved": "0.95 eV"}}}, "warnings": ["The 4f electrons of Pr are held in the core, as for a trivalent atom, by pslibrary's PAW files with an added f projector that was set by agreement with VASP.", "In real PrOCl, 4f levels can lie inside this gap, which may then be narrower by over 1 eV, with a higher valence edge, and neither code has them.", "Nothing tests how far the two crystals would react in time, or whether this interface could be grown. Other faces, endings or oxygen contents can give very different values."], "caution": "Some of these results are doubtful; see the notes after them.", "substrate": {"formula": "PrOCl", "space_group": "P4/nmm", "lattice_lengths_A": [4.068, 4.068, 6.804], "face": "(001)", "cells_in_the_ending": 1, "outer_planes_before_relaxing": "Cl, Pr at 1.3 Å, O₂ at 2.5 Å", "on_the_relaxed_bare_face": "each element's outermost atom lies at a depth of 0.0 Å for Cl, 1.4 Å for Pr and 2.6 Å for O", "hse06_gap_eV": 5.89, "r2scan_rvv10_gap_without_spin_orbit_coupling_eV": 4.99, "spin_orbit_coupling_included": true, "bare_ionisation_energy_eV": 7.98, "bare_electron_affinity_eV": 2.09}, "film": {"formula": "MgF2", "space_group": "P4_2/mnm", "lattice_lengths_A": [4.586, 4.586, 3.027], "face": "(100)", "cells_in_the_ending": 1, "outer_planes_before_relaxing": "F, Mg at 0.9 Å, F at 1.8 Å, F at 2.3 Å", "on_the_relaxed_bare_face": "each element's outermost atom lies at a depth of 0.0 Å for F and 1.0 Å for Mg", "note": "The lattice lengths are the unstrained crystal's, and the bare levels the strained film's.", "hse06_gap_eV": 9.63, "r2scan_rvv10_gap_without_spin_orbit_coupling_eV": 8.14, "spin_orbit_coupling_included": false, "bare_ionisation_energy_eV": 11.56, "bare_electron_affinity_eV": 1.93}, "fit": "6 cells of MgF₂(100) on 5 of PrOCl(001), with [010] along [120], in 82.7 Å² and 234 atoms; the film is strained by +0.2% and −0.8% in the plane and +0.5% along its normal", "values": {"valence_offset_eV": -3.35, "conduction_offset_eV": 0.39, "work_of_separation_J_per_m2": 0.3, "shortest_distance_across_A": 2.5, "interface_dipole_eV": 0.23, "alignment": "straddling (type I), with the lower conduction edge in PrOCl and the higher valence edge in PrOCl"}, "standard_errors": {}, "definitions": {"valence_offset_eV": "The film's valence edge less the substrate's.", "conduction_offset_eV": "The film's conduction edge less the substrate's.", "work_of_separation_J_per_m2": "The energy to part the interface into two relaxed slabs, with the film still strained.", "shortest_distance_across_A": "The shortest distance between an atom of the substrate and one of the film.", "interface_dipole_eV": "How far joining raises the film's levels against the substrate's, from where a common vacuum level puts them."}, "search": ["the learned potential PET-MAD, with D3's dispersion, relaxed 32 placings, and has a work of separation of 0.30 J/m² for this one", "PrOCl ends, before relaxing and in one cell of its face, in Cl, Pr at 1.3 Å, O₂ at 2.5 Å", "MgF₂ ends, before relaxing and in one cell of its face, in F, Mg at 0.9 Å, F at 1.8 Å, F at 2.3 Å", "the potential has no spin, and was given La in place of Pr"], "other_endings": [], "bonding": "shortest distance across 2.50 Å (F–Pr, the film's atom first); contacts within 1.17 times their covalent radii and 0.7 Å of both atoms' shortest: F–Pr 4.8 per nm² at 2.50–2.74 Å, Mg–Cl 3.6 per nm² at 2.54–2.83 Å", "structure": {"cell_A": [[4.068, 8.136, 0.0], [-8.136, 4.068, 0.0], [0.0, 0.0, 51.84]], "symbols": "Cl Pr O O Pr Cl Cl Pr O O Pr Cl Cl Pr O O Pr Cl Cl Pr O O Pr Cl Cl Pr O O Pr Cl Cl Pr O O Pr Cl Cl Pr O O Pr Cl Cl Pr O O Pr Cl Cl Pr O O Pr Cl Cl Pr O O Pr Cl Cl Pr O O Pr Cl Cl Pr O O Pr Cl Cl Pr O O Pr Cl Cl Pr O O Pr Cl Cl Pr O O Pr Cl F Mg F F Mg F F Mg F F Mg F F Mg F F Mg F F Mg F F Mg F F Mg F F Mg F F Mg F F Mg F F Mg F F Mg F F Mg F F Mg F F Mg F F Mg F F Mg F F Mg F F Mg F F Mg F F Mg F F Mg F F Mg F F Mg F F Mg F F Mg F F Mg F F Mg F F Mg F F Mg F F Mg F F Mg F F Mg F F Mg F F Mg F F Mg F F Mg F F Mg F F Mg F F Mg F F Mg F F Mg F F Mg F F Mg F F Mg F F Mg F", "substrate_atoms": 90, "positions_from_the_learned_potential_A": [[-2.03, 4.07, 6.6], [-4.06, 6.1, 8.03], [-4.06, 4.07, 9.25], [-2.03, 6.1, 9.25], [-2.03, 4.07, 10.48], [-4.07, 6.1, 11.85], [-2.03, 4.07, 13.6], [-4.07, 6.1, 14.93], [-4.07, 4.07, 16.12], [-2.03, 6.1, 16.12], [-2.03, 4.07, 17.32], [-4.07, 6.1, 18.65], [-2.03, 4.07, 20.4], [-4.07, 6.12, 21.8], [-4.05, 4.09, 23.01], [-2.0, 6.13, 22.96], [-2.01, 4.11, 24.25], [-3.91, 6.25, 25.39], [-2.03, 8.14, 6.6], [-4.06, 10.17, 8.03], [-4.06, 8.14, 9.25], [-2.03, 10.17, 9.25], [-2.03, 8.14, 10.48], [-4.07, 10.17, 11.85], [-2.03, 8.14, 13.6], [-4.07, 10.17, 14.93], [-4.07, 8.14, 16.12], [-2.03, 10.17, 16.12], [-2.03, 8.14, 17.32], [-4.07, 10.17, 18.65], [-2.03, 8.14, 20.4], [-4.08, 10.16, 21.79], [-4.07, 8.16, 22.98], [-2.03, 10.19, 23.06], [-2.02, 8.17, 24.22], [-4.35, 9.62, 25.91], [-6.1, 4.07, 6.6], [0.0, 2.03, 8.03], [-8.13, 4.07, 9.25], [-6.1, 6.1, 9.25], [-6.1, 4.07, 10.48], [-0.0, 2.03, 11.85], [-6.1, 4.07, 13.6], [-0.0, 2.03, 14.93], [0.0, 0.0, 16.12], [-6.1, 6.1, 16.12], [-6.1, 4.07, 17.32], [-0.0, 2.03, 18.65], [-6.1, 4.07, 20.4], [-0.01, 2.0, 21.8], [-4.06, 12.15, 23.03], [-6.12, 6.09, 23.02], [-6.09, 4.07, 24.28], [-0.06, 1.71, 25.61], [2.03, 4.07, 6.6], [0.0, 6.1, 8.03], [0.01, 4.07, 9.25], [2.04, 6.1, 9.25], [-6.1, 8.14, 10.48], [0.0, 6.1, 11.85], [2.03, 4.07, 13.6], [0.0, 6.1, 14.93], [-0.0, 4.07, 16.12], [2.03, 6.1, 16.12], [2.03, 4.07, 17.32], [0.0, 6.1, 18.65], [2.03, 4.07, 20.4], [0.0, 6.11, 21.78], [-0.01, 4.06, 23.02], [2.02, 6.08, 23.03], [1.97, 4.04, 24.26], [-0.15, 6.27, 25.63], [2.03, 8.14, 6.6], [-4.06, 2.03, 8.03], [0.01, 8.14, 9.25], [-2.03, 2.03, 9.25], [2.04, 8.14, 10.48], [-0.0, 10.17, 11.85], [2.03, 8.14, 13.6], [-0.0, 10.17, 14.93], [-0.0, 8.14, 16.12], [-2.03, 2.03, 16.12], [2.03, 8.14, 17.32], [-0.0, 10.17, 18.65], [2.03, 8.14, 20.4], [-4.04, 2.06, 21.81], [0.01, 8.16, 23.0], [-2.01, 2.03, 22.99], [2.03, 8.1, 24.25], [-3.81, 2.22, 25.56], [-4.81, 3.61, 45.24], [-3.19, 3.48, 44.26], [-4.07, 5.11, 43.42], [-3.75, 2.35, 42.78], [-1.47, 10.31, 41.91], [-2.56, 4.73, 41.03], [-4.93, 3.38, 40.49], [-3.16, 3.53, 39.59], [-4.12, 5.01, 38.68], [-3.78, 2.29, 38.2], [-1.47, 10.31, 37.29], [-2.55, 4.76, 36.38], [-4.92, 3.4, 35.89], [-3.16, 3.53, 34.98], [-4.12, 5.01, 34.07], [-3.78, 2.29, 33.59], [-1.47, 10.31, 32.68], [-2.54, 4.74, 31.77], [-4.9, 3.36, 31.25], [-3.12, 3.53, 30.36], [-4.07, 5.0, 29.52], [-3.73, 2.42, 28.81], [-1.49, 10.38, 28.09], [-2.31, 4.59, 27.04], [-2.78, 7.68, 45.24], [-1.15, 7.54, 44.26], [-2.03, 9.18, 43.42], [-1.72, 6.41, 42.78], [-3.5, 6.24, 41.91], [-0.53, 8.8, 41.03], [-2.9, 7.45, 40.49], [-1.13, 7.59, 39.59], [-2.08, 9.07, 38.68], [-1.75, 6.36, 38.2], [-3.5, 6.24, 37.29], [-0.51, 8.82, 36.38], [-2.89, 7.47, 35.89], [-1.13, 7.59, 34.98], [-2.08, 9.07, 34.07], [-1.75, 6.36, 33.59], [-3.5, 6.24, 32.68], [-0.52, 8.8, 31.75], [-2.92, 7.43, 31.21], [-1.16, 7.58, 30.31], [-2.08, 9.17, 29.52], [-1.72, 6.38, 28.78], [-3.53, 5.97, 27.94], [-0.8, 8.72, 27.38], [-2.1, 2.26, 45.24], [-0.48, 2.12, 44.26], [-1.35, 3.76, 43.42], [-1.04, 0.99, 42.78], [1.25, 8.95, 41.91], [0.15, 3.38, 41.03], [-2.22, 2.03, 40.49], [-0.45, 2.17, 39.59], [-1.41, 3.65, 38.68], [-1.07, 0.94, 38.2], [1.24, 8.95, 37.29], [0.16, 3.4, 36.38], [-2.21, 2.04, 35.89], [-0.45, 2.17, 34.98], [-1.41, 3.65, 34.07], [-1.07, 0.94, 33.59], [1.24, 8.95, 32.68], [0.15, 3.39, 31.78], [-2.24, 2.01, 31.22], [-0.48, 2.16, 30.38], [-1.33, 3.68, 29.42], [-1.08, 1.03, 28.84], [1.07, 8.92, 28.01], [0.8, 3.97, 26.86], [-0.07, 6.32, 45.24], [1.56, 6.19, 44.26], [0.68, 7.82, 43.42], [0.99, 5.06, 42.78], [-0.79, 4.88, 41.91], [2.19, 7.44, 41.03], [-0.18, 6.1, 40.49], [1.58, 6.24, 39.59], [0.63, 7.72, 38.68], [0.97, 5.01, 38.2], [-0.79, 4.88, 37.29], [2.2, 7.47, 36.38], [-0.18, 6.11, 35.89], [1.58, 6.24, 34.98], [0.63, 7.72, 34.07], [0.97, 5.01, 33.59], [-0.79, 4.88, 32.68], [2.21, 7.47, 31.75], [-0.19, 6.1, 31.23], [1.61, 6.26, 30.37], [0.65, 7.72, 29.45], [1.03, 5.03, 29.0], [-0.64, 4.9, 27.96], [2.22, 7.87, 26.88], [-7.53, 4.97, 45.24], [-5.9, 4.83, 44.26], [-6.78, 6.47, 43.42], [-6.46, 3.7, 42.78], [-4.18, 11.66, 41.91], [-5.27, 6.09, 41.03], [-7.64, 4.74, 40.49], [-5.88, 4.88, 39.59], [-6.83, 6.36, 38.68], [-6.49, 3.65, 38.2], [-4.18, 11.66, 37.29], [-5.26, 6.11, 36.38], [-7.63, 4.76, 35.89], [-5.88, 4.88, 34.98], [-6.83, 6.36, 34.07], [-6.49, 3.65, 33.59], [-4.18, 11.66, 32.68], [-5.26, 6.1, 31.78], [-7.67, 4.75, 31.28], [-5.88, 4.87, 30.41], [-6.85, 6.42, 29.59], [-6.59, 3.63, 29.08], [-4.17, 11.79, 27.89], [-5.44, 5.88, 27.52], [-5.49, 9.04, 45.24], [-3.87, 8.9, 44.26], [-4.74, 10.53, 43.42], [-4.43, 7.77, 42.78], [-6.21, 7.6, 41.91], [-3.24, 10.16, 41.03], [-5.61, 8.81, 40.49], [-3.84, 8.95, 39.59], [-4.8, 10.43, 38.68], [-4.46, 7.72, 38.2], [-6.22, 7.59, 37.29], [-3.23, 10.18, 36.38], [-5.6, 8.82, 35.89], [-3.84, 8.95, 34.98], [-4.8, 10.43, 34.07], [-4.46, 7.72, 33.59], [-6.22, 7.59, 32.68], [-3.25, 10.18, 31.75], [-5.58, 8.8, 31.21], [-3.83, 8.97, 30.32], [-4.8, 10.45, 29.28], [-4.28, 7.76, 28.78], [-6.12, 7.51, 28.22], [-6.53, 3.28, 26.73]], "relaxed_positions_A": [[-2.03, 4.07, 6.6], [-4.06, 6.1, 8.03], [-4.06, 4.07, 9.25], [-2.03, 6.1, 9.25], [-2.03, 4.07, 10.48], [-4.07, 6.1, 11.85], [-2.03, 4.07, 13.6], [-4.07, 6.1, 14.93], [-4.07, 4.07, 16.12], [-2.03, 6.1, 16.12], [-2.03, 4.07, 17.32], [-4.07, 6.1, 18.65], [-2.03, 4.07, 20.4], [-4.08, 6.12, 21.74], [-4.05, 4.1, 22.94], [-2.02, 6.13, 22.88], [-2.03, 4.12, 24.17], [-3.91, 6.24, 25.3], [-2.03, 8.14, 6.6], [-4.06, 10.17, 8.03], [-4.06, 8.14, 9.25], [-2.03, 10.17, 9.25], [-2.03, 8.14, 10.48], [-4.07, 10.17, 11.85], [-2.03, 8.14, 13.6], [-4.07, 10.17, 14.93], [-4.07, 8.14, 16.12], [-2.03, 10.17, 16.12], [-2.03, 8.14, 17.32], [-4.07, 10.17, 18.65], [-2.03, 8.14, 20.4], [-4.07, 10.17, 21.75], [-4.08, 8.16, 22.93], [-2.04, 10.2, 23.0], [-2.03, 8.15, 24.12], [-4.33, 9.48, 25.99], [-6.1, 4.07, 6.6], [0.0, 2.03, 8.03], [-8.13, 4.07, 9.25], [-6.1, 6.1, 9.25], [-6.1, 4.07, 10.48], [0.0, 2.03, 11.85], [-6.1, 4.07, 13.6], [0.0, 2.03, 14.93], [0.0, 0.0, 16.12], [-6.1, 6.1, 16.12], [-6.1, 4.07, 17.32], [0.0, 2.03, 18.65], [-6.1, 4.07, 20.4], [-0.01, 2.02, 21.76], [-4.06, 12.17, 22.97], [-6.12, 6.11, 22.97], [-6.09, 4.08, 24.18], [-0.05, 1.62, 25.61], [2.03, 4.07, 6.6], [0.0, 6.1, 8.03], [0.01, 4.07, 9.25], [2.04, 6.1, 9.25], [-6.1, 8.14, 10.48], [0.0, 6.1, 11.85], [2.03, 4.07, 13.6], [0.0, 6.1, 14.93], [0.0, 4.07, 16.12], [2.03, 6.1, 16.12], [2.03, 4.07, 17.32], [0.0, 6.1, 18.65], [2.03, 4.07, 20.4], [0.01, 6.11, 21.74], [-0.01, 4.07, 22.97], [2.03, 6.09, 22.99], [1.99, 4.06, 24.18], [-0.19, 6.28, 25.53], [2.03, 8.14, 6.6], [-4.06, 2.03, 8.03], [0.01, 8.14, 9.25], [-2.03, 2.03, 9.25], [2.04, 8.14, 10.48], [0.0, 10.17, 11.85], [2.03, 8.14, 13.6], [0.0, 10.17, 14.93], [0.0, 8.14, 16.12], [-2.03, 2.03, 16.12], [2.03, 8.14, 17.32], [0.0, 10.17, 18.65], [2.03, 8.14, 20.4], [-4.05, 2.06, 21.75], [0.0, 8.16, 22.93], [-2.02, 2.05, 22.94], [2.02, 8.14, 24.16], [-3.76, 2.21, 25.5], [-4.81, 3.6, 45.08], [-3.19, 3.46, 44.1], [-4.06, 5.1, 43.26], [-3.75, 2.33, 42.62], [-1.47, 10.29, 41.75], [-2.56, 4.72, 40.87], [-4.93, 3.37, 40.33], [-3.16, 3.51, 39.43], [-4.12, 4.99, 38.52], [-3.78, 2.28, 38.04], [-1.47, 10.29, 37.13], [-2.55, 4.74, 36.22], [-4.92, 3.38, 35.73], [-3.16, 3.51, 34.82], [-4.12, 4.99, 33.91], [-3.78, 2.28, 33.43], [-1.47, 10.29, 32.52], [-2.54, 4.72, 31.62], [-4.91, 3.35, 31.09], [-3.12, 3.51, 30.2], [-4.05, 4.98, 29.38], [-3.76, 2.39, 28.68], [-1.5, 10.36, 27.92], [-2.27, 4.55, 26.86], [-2.78, 7.66, 45.08], [-1.15, 7.53, 44.1], [-2.03, 9.16, 43.26], [-1.72, 6.4, 42.62], [-3.5, 6.22, 41.75], [-0.53, 8.78, 40.87], [-2.9, 7.44, 40.33], [-1.13, 7.58, 39.43], [-2.08, 9.06, 38.52], [-1.74, 6.35, 38.04], [-3.5, 6.22, 37.13], [-0.51, 8.81, 36.22], [-2.89, 7.45, 35.73], [-1.13, 7.58, 34.82], [-2.08, 9.06, 33.91], [-1.74, 6.35, 33.43], [-3.5, 6.22, 32.52], [-0.52, 8.78, 31.6], [-2.9, 7.43, 31.07], [-1.16, 7.56, 30.14], [-2.08, 9.18, 29.38], [-1.72, 6.34, 28.63], [-3.52, 5.94, 27.79], [-0.85, 8.68, 27.25], [-2.1, 2.24, 45.08], [-0.47, 2.1, 44.1], [-1.35, 3.74, 43.26], [-1.04, 0.97, 42.62], [1.25, 8.94, 41.75], [0.15, 3.36, 40.87], [-2.22, 2.01, 40.33], [-0.45, 2.15, 39.43], [-1.41, 3.63, 38.52], [-1.07, 0.92, 38.04], [1.24, 8.93, 37.13], [0.16, 3.38, 36.22], [-2.21, 2.03, 35.73], [-0.45, 2.15, 34.82], [-1.41, 3.63, 33.91], [-1.07, 0.92, 33.43], [1.24, 8.93, 32.52], [0.14, 3.37, 31.63], [-2.23, 2.0, 31.07], [-0.48, 2.14, 30.2], [-1.33, 3.66, 29.25], [-1.12, 1.0, 28.67], [1.04, 8.9, 27.83], [0.88, 3.97, 26.65], [-0.07, 6.31, 45.08], [1.56, 6.17, 44.1], [0.68, 7.81, 43.26], [1.0, 5.04, 42.62], [-0.79, 4.87, 41.75], [2.19, 7.43, 40.87], [-0.18, 6.08, 40.33], [1.58, 6.22, 39.43], [0.63, 7.7, 38.52], [0.97, 4.99, 38.04], [-0.79, 4.87, 37.13], [2.2, 7.45, 36.22], [-0.17, 6.1, 35.73], [1.58, 6.22, 34.82], [0.63, 7.7, 33.91], [0.97, 4.99, 33.43], [-0.79, 4.87, 32.52], [2.2, 7.45, 31.61], [-0.19, 6.09, 31.08], [1.61, 6.25, 30.2], [0.64, 7.71, 29.29], [1.03, 5.0, 28.84], [-0.61, 4.88, 27.78], [2.16, 7.82, 26.69], [-7.53, 4.95, 45.08], [-5.9, 4.82, 44.1], [-6.78, 6.45, 43.26], [-6.46, 3.69, 42.62], [-4.18, 11.65, 41.75], [-5.27, 6.07, 40.87], [-7.64, 4.72, 40.33], [-5.88, 4.87, 39.43], [-6.83, 6.35, 38.52], [-6.49, 3.63, 38.04], [-4.18, 11.65, 37.13], [-5.26, 6.1, 36.22], [-7.63, 4.74, 35.73], [-5.88, 4.87, 34.82], [-6.83, 6.35, 33.91], [-6.49, 3.63, 33.43], [-4.18, 11.65, 32.52], [-5.26, 6.08, 31.62], [-7.66, 4.73, 31.12], [-5.88, 4.86, 30.21], [-6.85, 6.42, 29.43], [-6.62, 3.63, 28.88], [-4.19, 11.78, 27.67], [-5.44, 5.84, 27.43], [-5.49, 9.02, 45.08], [-3.86, 8.88, 44.1], [-4.74, 10.52, 43.26], [-4.43, 7.75, 42.62], [-6.21, 7.58, 41.75], [-3.24, 10.14, 40.87], [-5.61, 8.79, 40.33], [-3.84, 8.93, 39.43], [-4.8, 10.41, 38.52], [-4.46, 7.7, 38.04], [-6.21, 7.58, 37.13], [-3.23, 10.16, 36.22], [-5.6, 8.81, 35.73], [-3.84, 8.93, 34.82], [-4.8, 10.41, 33.91], [-4.46, 7.7, 33.43], [-6.21, 7.58, 32.52], [-3.25, 10.16, 31.62], [-5.58, 8.8, 31.06], [-3.83, 8.97, 30.17], [-4.8, 10.44, 29.14], [-4.26, 7.71, 28.68], [-6.08, 7.52, 28.05], [-6.49, 3.26, 26.51]], "largest_force_eV_per_A": 0.073}, "notes_on_the_results": {"warnings": ["The joined cell has rearranged, moving an atom of F in MgF₂ by 1.5 Å, and another search could end elsewhere."]}, "run_times": ["structure search with the learned potential PET-MAD and D3 (234 atoms): 577 s on 16 vCPUs (AMD EPYC).", "r²SCAN+rVV10 potentials and edges of a bulk crystal in our DFT code, 2 runs (6 atoms): 3 to 6 s each on 16 vCPUs (AMD EPYC).", "HSE06 band edges of a bulk crystal in our DFT code (6 atoms): 62 s on 16 vCPUs (AMD EPYC).", "HSE06 band edges of a bulk crystal in our DFT code (6 atoms): 5 s on 16 vCPUs (Intel Xeon).", "r²SCAN+rVV10 relaxation of a slab in our DFT code, 3 runs (90 to 234 atoms): 117 to 940 s each on 16 vCPUs (AMD EPYC, Intel Xeon).", "r²SCAN+rVV10 single point of a slab in our DFT code (234 atoms): 466 s on 60 vCPUs (Intel Xeon).", "r²SCAN+rVV10 single point of a slab in our DFT code, 2 runs (90 to 144 atoms): 157 to 300 s each on 16 vCPUs (Intel Xeon)."]}